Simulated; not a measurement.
{"material": "amorphous Si₄₉Sr₄₄Ti₇ oxynitride with 14% N", "family": "silicate, aluminate and oxynitride glasses", "design": {"Al": 0, "Mg": 0, "Sr": 44, "La": 0, "Y": 0, "Sc": 0, "Ta": 0, "Ti": 7, "nitrogen": 14}, "nominal_atomic_percent": {"Si": 19.93, "Sr": 17.9, "Ti": 2.85, "O": 51.01, "N": 8.3}, "method": "One small cell of this glass, which a learned potential quenched from the melt. r²SCAN in the DFT code relaxed the atoms without spin, in a cell whose volume the potential had set, and HSE06 was run on the result. A gap lies between a cell's highest filled and lowest empty levels at Γ, so tail and defect states count. The formation energy is from the elements' crystals and O₂ and N₂ molecules, with no correction. The quench is many orders of magnitude faster than any real melt's, and the glass has no hydrogen or pores, so a deposited film may be denser or lighter. This composition may crystallise, unmix or lose nitrogen when it is really melted.", "check_against_measurements": "None of these values has been checked against measurements.", "atoms_in_the_cell": {"N": 6, "O": 39, "Si": 15, "Sr": 14, "Ti": 2}, "shows_crystalline_order": false, "formation_energy_ev_per_atom": -2.867, "r2scan_gap_ev": 2.423, "hse06_gap_ev": 3.599, "relaxation": {"converged": true, "steps": 7, "energy_change_ev": -0.148, "largest_force_left_ev_per_angstrom": 0.05}, "structure_from_the_learned_potential": {"cubic_cell_side_angstrom": 10.441, "positions_angstrom": {"N": [[0.853, 4.795, 3.745], [0.954, 4.901, 0.959], [0.898, 9.122, 0.566], [2.027, 0.89, 5.624], [9.833, 0.897, 6.954], [7.384, 7.595, 4.771]], "O": [[3.789, 5.256, 0.564], [4.093, 7.895, 7.166], [5.881, 3.221, 8.307], [2.396, 3.596, 9.619], [6.841, 10.151, 3.88], [0.912, 1.542, 0.181], [6.123, 9.406, 6.359], [1.612, 1.826, 8.09], [5.591, 9.023, 9.01], [8.009, 8.037, 0.985], [8.833, 5.461, 4.692], [9.521, 6.281, 7.396], [9.294, 3.306, 8.187], [10.134, 8.279, 5.286], [9.628, 0.572, 1.749], [7.121, 6.003, 2.555], [4.738, 1.85, 6.1], [7.655, 2.434, 6.208], [1.926, 6.231, 9.253], [3.563, 1.972, 3.721], [6.309, 4.894, 4.772], [10.094, 3.31, 5.663], [3.474, 1.162, 9.995], [8.286, 5.474, 0.169], [4.797, 8.478, 4.159], [8.762, 8.871, 7.703], [3.594, 5.35, 3.929], [9.129, 3.235, 3.19], [9.65, 6.506, 2.257], [6.128, 1.593, 1.491], [1.833, 9.725, 3.079], [7.4, 0.704, 8.254], [1.39, 9.594, 7.67], [6.528, 6.97, 7.434], [9.422, 10.432, 9.62], [1.687, 7.165, 2.496], [2.673, 3.559, 5.638], [2.081, 6.002, 5.921], [3.49, 8.652, 1.285]], "Si": [[1.158, 0.617, 7.031], [7.336, 5.983, 4.229], [1.946, 8.697, 1.832], [9.78, 4.199, 4.295], [2.293, 5.128, 10.405], [5.627, 8.334, 7.554], [2.158, 1.96, 9.599], [9.206, 2.484, 6.804], [2.283, 4.94, 4.716], [3.265, 1.999, 5.321], [0.732, 5.819, 2.313], [0.044, 0.111, 0.458], [8.216, 6.499, 1.405], [8.877, 10.437, 8.04], [6.247, 8.913, 4.77]], "Sr": [[9.438, 3.256, 0.683], [3.115, 8.867, 9.267], [1.016, 4.608, 7.578], [6.98, 10.156, 0.163], [4.559, 6.682, 2.333], [9.103, 9.029, 3.188], [6.71, 2.403, 3.755], [4.894, 3.096, 0.139], [2.246, 8.497, 5.445], [7.607, 5.057, 8.324], [4.612, 5.669, 6.264], [1.029, 1.573, 3.349], [4.44, 0.062, 2.61], [10.147, 7.512, 9.469]], "Ti": [[8.886, 7.584, 6.284], [6.215, 1.849, 7.262]]}}, "structure_relaxed_by_dft": {"cubic_cell_side_angstrom": 10.441, "positions_angstrom": {"N": [[0.839, 4.813, 3.776], [0.986, 4.837, 1.006], [0.908, 9.131, 0.575], [2.041, 0.891, 5.644], [9.827, 0.912, 6.927], [7.404, 7.585, 4.755]], "O": [[3.793, 5.261, 0.532], [4.069, 7.976, 7.177], [5.936, 3.16, 8.371], [2.398, 3.588, 9.61], [6.83, 10.144, 3.879], [0.899, 1.548, 0.18], [6.143, 9.394, 6.351], [1.581, 1.836, 8.085], [5.599, 9.091, 9.001], [7.967, 8.007, 1.05], [8.812, 5.451, 4.724], [9.528, 6.293, 7.36], [9.306, 3.332, 8.191], [10.15, 8.272, 5.274], [9.593, 0.565, 1.716], [7.137, 5.923, 2.551], [4.733, 1.861, 6.147], [7.641, 2.479, 6.224], [1.882, 6.206, 9.274], [3.597, 1.95, 3.746], [6.279, 4.897, 4.77], [10.086, 3.312, 5.66], [3.439, 1.155, 9.99], [8.274, 5.441, 0.17], [4.809, 8.445, 4.17], [8.755, 8.874, 7.657], [3.568, 5.327, 3.882], [9.11, 3.244, 3.189], [9.652, 6.468, 2.255], [6.13, 1.584, 1.494], [1.833, 9.719, 3.093], [7.431, 0.724, 8.24], [1.346, 9.608, 7.696], [6.461, 6.969, 7.47], [9.443, 10.413, 9.594], [1.682, 7.16, 2.46], [2.666, 3.566, 5.633], [2.098, 6.018, 5.918], [3.494, 8.647, 1.307]], "Si": [[1.147, 0.624, 7.038], [7.321, 5.967, 4.231], [1.953, 8.702, 1.839], [9.769, 4.208, 4.297], [2.287, 5.106, 10.411], [5.609, 8.361, 7.564], [2.136, 1.966, 9.589], [9.199, 2.506, 6.814], [2.286, 4.952, 4.717], [3.271, 2.012, 5.335], [0.742, 5.807, 2.321], [0.047, 0.11, 0.45], [8.222, 6.463, 1.412], [8.887, 10.433, 8.015], [6.254, 8.898, 4.771]], "Sr": [[9.457, 3.267, 0.659], [3.146, 8.927, 9.284], [1.02, 4.625, 7.56], [7.016, 10.15, 0.171], [4.561, 6.663, 2.318], [9.116, 8.99, 3.162], [6.709, 2.379, 3.732], [4.863, 3.059, 0.176], [2.288, 8.532, 5.458], [7.599, 5.094, 8.295], [4.602, 5.741, 6.255], [1.04, 1.559, 3.367], [4.464, 0.021, 2.656], [10.218, 7.608, 9.356]], "Ti": [[8.895, 7.581, 6.241], [6.224, 1.846, 7.273]]}}, "run_times": ["a learned potential's quench at 7 K/ps in LAMMPS, 4 melts to a run, 4 runs (396 to 403 atoms): 2,949 to 2,991 s each on 4 vCPUs (AMD EPYC).", "a learned potential's quench of 6 small cells in LAMMPS (79 atoms): 155 s on 4 vCPUs (AMD EPYC).", "r²SCAN relaxation, 6 runs (76 to 81 atoms): 39 to 155 s each on 16 vCPUs (Intel Xeon).", "r²SCAN single point, 6 runs (76 to 81 atoms): 8 to 18 s each on 16 vCPUs (Intel Xeon).", "HSE06 single point, 6 runs (76 to 81 atoms): 21 to 33 s each on 16 vCPUs (Intel Xeon)."]}